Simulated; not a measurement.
{"title": "Ordered monolayers of R–SH (R = biphenyl-4-yl) on bare Cu(111)", "method": "Plane-wave PAW DFT in VASP 6.6.1, at 0 K with no vibrations. rev-vdW-DF2 relaxed the structures, and r²SCAN+rVV10, optB88-vdW and BEEF-vdW are single points on those. The three vdW-DFs use VASP's recommended PAW datasets at 500 eV, and r²SCAN+rVV10 harder ones at 600 eV. The single points have real-space projectors, a dipole correction and on a metal a finer mesh of k-points than the relaxations. Smearing is Gaussian, of 0.15 eV on a metal and otherwise 0.03, and energies are extrapolated to none. At each density, rigid molecules with extended chains were packed from random starts, the learned potential PET-MAD-S with D3 relaxed and varied the best of those, and DFT relaxed the lowest few. The free molecule is the lowest of up to four conformers, with its chain extended.", "known_errors": "This kind of calculation missed our marks against measured monolayers, each of which was compared at its measured density, or else at the one with the lowest energy per molecule. For 33 layers the change of work function was off by 0.5 to 0.6 eV (69 to 87%, by the functional), mostly too negative, which is about as poor as guessing one value. Only 8 of those were measured from a clean face, and there rev-vdW-DF2 was off by 0.4 eV (56%). The tilts of 22 were off by 23° (109%), mostly too large. The thicknesses of 13 were off by 18%, and the densities of 18 by 19%, both mostly too small. The energies are unchecked. A second, harder search of 55 random layers found a packing over 0.1 eV lower for 3 of them, by up to 0.3 eV (16%). It moved their changes of work function, which depend strongly on the packing, by about 0.14 eV (12%) on average, and by up to 1.6 eV. Finer k-points moved 16 layers' energies by at most 0.02 eV (0.3% on average). The layer is a perfect crystal with at most three molecules in its cell, on a flat face. So small a cell can space the heads unevenly, which overstates a layer's crowding. A real layer has disordered chains, domains and pinholes, and may rebuild the face, as thiolates do on Cu, Ag and Au by binding adatoms. The search started from the stated form of the head, with acidic protons free to move, so another form may be lower. No barrier to forming the layer, or to its falling apart, was calculated. The energies leave out the entropy that a gas loses on binding, and any solvent, so they don't by themselves say which density forms. ", "face": {"name": "bare Cu(111)", "made": "The slab was cut from the bulk crystal, with 4 atomic layers. The lowest 2 are held at the bulk's places. It keeps the lattice constants of r²SCAN+rVV10, and was relaxed again in each layer's own cell."}, "molecule": {"formula": "C₁₂H₁₀S", "smiles": "Sc1ccc(cc1)c1ccccc1", "R": "biphenyl-4-yl"}, "equation": "R–SH → RS* + ½ H₂", "notation": "* marks what is on the face, and a negative energy is downhill from the clean face and the gas. A tilt is from the face's normal, and the thickness runs from the clean face's highest atom to each molecule's highest, both other than H, and is averaged over the cell's molecules. The change of work function is that of the vacuum level over the face, against that under the slab.", "layers": [{"molecules_per_nm²": 5.21, "area_per_molecule_Å²": 19.2, "molecules_in_the_cell": 2, "k_points": "7×7", "energy_of_the_equation_per_molecule_eV": {"rev-vdW-DF2": -1.26, "r²SCAN+rVV10": -1.56, "optB88-vdW": -1.49, "BEEF-vdW": -0.45}, "energy_per_area_in_rev-vdW-DF2_eV_per_nm²": -6.6, "change_of_work_function_eV": {"rev-vdW-DF2": -1.62, "r²SCAN+rVV10": -1.67, "optB88-vdW": -1.48, "BEEF-vdW": -1.43}, "work_function_of_the_clean_slab_eV": {"rev-vdW-DF2": 5.08, "r²SCAN+rVV10": 4.97, "optB88-vdW": 5.09, "BEEF-vdW": 4.99}, "tilt_of_each_tail_degrees": [4, 12], "thickness_Å": 10.4, "each_molecule's_bonds_to_the_face_Å": ["S–Cu 2.26, S–Cu 2.31, S–Cu 2.33", "S–Cu 2.23, S–Cu 2.28, S–Cu 2.45"], "packings_relaxed_with_the_potential": 66, "DFT's_other_packings_above_it_eV_per_molecule": [0.01, 0.12]}, {"molecules_per_nm²": 4.55, "area_per_molecule_Å²": 22.0, "molecules_in_the_cell": 2, "k_points": "4×9", "energy_of_the_equation_per_molecule_eV": {"rev-vdW-DF2": -1.65, "r²SCAN+rVV10": -1.92, "optB88-vdW": -1.89, "BEEF-vdW": -1.11}, "energy_per_area_in_rev-vdW-DF2_eV_per_nm²": -7.5, "change_of_work_function_eV": {"rev-vdW-DF2": -1.41, "r²SCAN+rVV10": -1.46, "optB88-vdW": -1.31, "BEEF-vdW": -1.22}, "work_function_of_the_clean_slab_eV": {"rev-vdW-DF2": 5.06, "r²SCAN+rVV10": 4.95, "optB88-vdW": 5.06, "BEEF-vdW": 4.99}, "tilt_of_each_tail_degrees": [19, 19], "thickness_Å": 10.2, "each_molecule's_bonds_to_the_face_Å": ["S–Cu 2.27, S–Cu 2.30, S–Cu 2.45", "S–Cu 2.26, S–Cu 2.30, S–Cu 2.45"], "packings_relaxed_with_the_potential": 78, "DFT's_other_packings_above_it_eV_per_molecule": [0.1, 0.11]}, {"molecules_per_nm²": 3.64, "area_per_molecule_Å²": 27.4, "molecules_in_the_cell": 1, "k_points": "7×10", "energy_of_the_equation_per_molecule_eV": {"rev-vdW-DF2": -1.74, "r²SCAN+rVV10": -2.01, "optB88-vdW": -1.98, "BEEF-vdW": -1.19}, "energy_per_area_in_rev-vdW-DF2_eV_per_nm²": -6.3, "change_of_work_function_eV": {"rev-vdW-DF2": -1.06, "r²SCAN+rVV10": -1.1, "optB88-vdW": -0.94, "BEEF-vdW": -0.89}, "work_function_of_the_clean_slab_eV": {"rev-vdW-DF2": 5.07, "r²SCAN+rVV10": 4.95, "optB88-vdW": 5.08, "BEEF-vdW": 4.99}, "tilt_of_each_tail_degrees": [40], "thickness_Å": 8.6, "each_molecule's_bonds_to_the_face_Å": ["S–Cu 2.27, S–Cu 2.31, S–Cu 2.66"], "packings_relaxed_with_the_potential": 51, "DFT's_other_packings_above_it_eV_per_molecule": [0.0, 0.11]}], "between_the_densities": {"molecules_per_nm²_with_the_lowest_energy_per_molecule": {"rev-vdW-DF2": 3.64, "r²SCAN+rVV10": 3.64, "optB88-vdW": 3.64, "BEEF-vdW": 3.64}, "one_density_is_within_0.05_eV_of_the_lowest_in_every_method": true, "energy_of_each_added_molecule_eV": {"from 3.64 to 4.55 per nm²": {"rev-vdW-DF2": -1.3, "r²SCAN+rVV10": -1.6, "optB88-vdW": -1.5, "BEEF-vdW": -0.8}, "from 4.55 to 5.21 per nm²": {"rev-vdW-DF2": 1.5, "r²SCAN+rVV10": 1.0, "optB88-vdW": 1.4, "BEEF-vdW": 4.1}}, "note": "An added molecule's energy is a small difference between two layers, which magnifies their errors several times."}, "structure_of_one_layer": {"molecules_per_nm²": 4.55, "cell_Å": [[-5.035, 8.721, 0.0], [-3.776, -2.18, 0.0], [0.0, 0.0, 36.0]], "atoms_Å": ["Cu -5.04 5.81 1.00 held", "Cu -3.78 5.09 3.06 held", "Cu -2.52 4.37 5.15", "Cu -5.05 1.46 7.19", "Cu -3.78 3.63 1.00 held", "Cu -2.52 2.91 3.06 held", "Cu -1.28 2.16 5.17", "Cu -3.83 -0.74 7.29", "Cu -6.29 3.63 1.00 held", "Cu -5.04 2.91 3.06 held", "Cu -3.77 2.18 5.15", "Cu -2.54 1.47 7.28", "Cu -2.52 1.45 1.00 held", "Cu -1.26 0.73 3.06 held", "Cu -0.01 0.02 5.15", "Cu -7.55 5.83 7.18", "Cu -5.04 1.45 1.00 held", "Cu -3.78 0.73 3.06 held", "Cu -2.54 -0.01 5.15", "Cu -1.23 -0.74 7.20", "Cu -1.26 -0.73 1.00 held", "Cu -5.04 7.27 3.06 held", "Cu -3.77 6.53 5.15", "Cu -6.26 3.67 7.29", "Cu -3.78 -0.73 1.00 held", "Cu -2.52 -1.45 3.06 held", "Cu -6.28 6.53 5.16", "Cu -5.06 5.86 7.27", "Cu -7.55 5.81 1.00 held", "Cu -6.29 5.09 3.06 held", "Cu -5.05 4.36 5.18", "Cu -3.77 3.59 7.21", "S -2.60 0.06 9.06", "C -3.18 0.65 10.63", "C -3.56 -0.30 11.59", "C -3.85 0.11 12.89", "C -3.76 1.46 13.29", "C -3.42 2.39 12.29", "C -3.13 2.01 10.99", "C -3.98 1.87 14.70", "C -3.91 3.22 15.10", "C -4.09 3.59 16.43", "C -4.34 2.63 17.41", "C -4.42 1.29 17.04", "C -4.23 0.91 15.71", "H -3.63 -1.35 11.32", "H -4.14 -0.67 13.61", "H -3.34 3.45 12.53", "H -2.84 2.76 10.24", "H -3.70 4.01 14.37", "H -4.02 4.65 16.70", "H -4.48 2.92 18.45", "H -4.62 0.51 17.78", "H -4.29 -0.15 15.46", "S -7.59 3.02 9.04", "C -7.77 3.82 10.62", "C -8.95 4.46 11.00", "C -9.11 4.91 12.31", "C -8.11 4.75 13.28", "C -6.90 4.14 12.86", "C -6.73 3.69 11.56", "C -8.31 5.17 14.69", "C -7.33 4.94 15.67", "C -7.52 5.31 17.00", "C -8.71 5.92 17.40", "C -9.70 6.16 16.45", "C -9.51 5.79 15.12", "H -9.77 4.58 10.28", "H -10.06 5.38 12.57", "H -6.07 4.02 13.56", "H -5.79 3.21 11.26", "H -6.38 4.46 15.40", "H -6.72 5.12 17.73", "H -8.86 6.21 18.44", "H -10.64 6.63 16.74", "H -10.32 5.97 14.41"]}, "run_times": ["rev-vdW-DF2 relaxation of a molecule in VASP, with the learned potential PET-MAD-S choosing the steps (23 atoms): 359 s on 32 vCPUs (AMD EPYC).", "single points of a molecule in VASP, in rev-vdW-DF2, optB88-vdW, BEEF-vdW (23 atoms): 350 s on 32 vCPUs (AMD EPYC).", "single points of a molecule in VASP, in r²SCAN+rVV10 (23 atoms): 216 s on 32 vCPUs (Intel Xeon).", "rev-vdW-DF2 relaxation of a molecule in VASP, with the learned potential PET-MAD-S choosing the steps (2 atoms): 160 s on 8 vCPUs (AMD EPYC).", "single points of a molecule in VASP, in rev-vdW-DF2, optB88-vdW, BEEF-vdW (2 atoms): 206 s on 8 vCPUs (AMD EPYC).", "single points of a molecule in VASP, in r²SCAN+rVV10 (2 atoms): 183 s on 8 vCPUs (AMD EPYC).", "search over packings with the learned potential PET-MAD-S and D3, 2 runs (72 to 76 atoms): 277 to 412 s each on 32 vCPUs (AMD EPYC).", "rev-vdW-DF2 relaxation in VASP, with the learned potential PET-MAD-S choosing the steps, 6 runs (72 to 76 atoms): 2,484 to 9,865 s each on 32 vCPUs (AMD EPYC, Intel Xeon).", "rev-vdW-DF2 relaxation in VASP, with the learned potential PET-MAD-S choosing the steps, 12 runs (20 to 42 atoms): 573 to 5,743 s each on 16 vCPUs (AMD EPYC, Intel Xeon).", "single points in VASP, in rev-vdW-DF2, optB88-vdW, BEEF-vdW, 5 runs (72 to 76 atoms): 1,693 to 3,642 s each on 32 vCPUs (AMD EPYC).", "single points in VASP, in rev-vdW-DF2, optB88-vdW, BEEF-vdW, 7 runs (20 to 42 atoms): 1,740 to 4,266 s each on 16 vCPUs (AMD EPYC, Intel Xeon).", "single points in VASP, in r²SCAN+rVV10, 6 runs (20 to 76 atoms): 846 to 3,482 s each on 32 vCPUs (AMD EPYC).", "single points in VASP, in rev-vdW-DF2, with spin, 2 runs (72 to 76 atoms): 816 to 933 s each on 32 vCPUs (AMD EPYC, Intel Xeon).", "search over packings with the learned potential PET-MAD-S and D3 (42 atoms): 216 s on 16 vCPUs (Intel Xeon).", "single points in VASP, in rev-vdW-DF2, with spin (42 atoms): 982 s on 16 vCPUs (AMD EPYC)."]}